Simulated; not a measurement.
{"formula": "LaAu8Al2", "space_group": "P-1", "property": "plasma frequency and Fermi velocity", "method": {"name": "r²SCAN", "program": "The DFT code and BoltzTraP2 26.3.1", "known_error": "In our tests on 28 metals, its plasma frequencies missed the measured ones by 13% in the median and were mostly too high, most of all in the magnets Fe and FeSn, at 1.7 and 2.6 times the measured."}, "notes": ["BoltzTraP2 interpolated the bands from 3866 irreducible k-points. The sums over the Fermi surface are at 300 K, without spin–orbit coupling. The plasma frequency is Drude's, unscreened. All electrons are taken to have one mean free path λ, which isn't calculated. Correlations that make electrons heavier are left out."], "caution": "The crystal's structure or ground state is in some doubt; see the notes after the results.", "values": {"plasma_frequency_eV": 4.07, "rms_fermi_velocity_1e5_m_per_s": 6.14, "resistivity_times_mean_free_path_1e-16_ohm_m2": 19.8, "lowest_plasma_frequency_eV": 3.93, "highest_plasma_frequency_eV": 4.21, "resistivity_times_mean_free_path_along_best_axis_1e-16_ohm_m2": 17.9, "resistivity_times_mean_free_path_along_worst_axis_1e-16_ohm_m2": 21.4}, "structure": {"cell": {"a": 5.466, "b": 5.564, "c": 8.32, "alpha": 93.84, "beta": 107.94, "gamma": 117.54}, "sites": [["La", "1a", 0, 0, 0], ["Au", "2i", 0.2014, 0.0928, 0.4082], ["Au", "2i", 0.2093, 0.5847, 0.3118], ["Au", "2i", 0.3394, 0.6464, 0.003], ["Au", "2i", 0.3491, 0.8671, 0.7055], ["Al", "2i", 0.3042, 0.3893, 0.7094]], "relaxed_in": "r²SCAN", "starting_structure": "a guess, made by putting other elements into another crystal's structure, and relaxing or resizing it with learned potentials"}, "ground_state": {"method": "r²SCAN", "program": "dft", "energy_above_hull_meV_per_atom": 0, "magnetic_order": "none"}, "notes_on_the_results": {"notes": ["The plasma frequency is 4.21 eV at 16° from [111], 4.05 at 6° from [11−1] and 3.93 at 11° from [1−10], with a root mean square of 4.07. On their own k-mesh, these sums have 0.32 states per eV and atom at the Fermi level.", "The resistivity times λ is 17.9 × 10⁻¹⁶ Ω m² at 15° from the normal to the ab plane, 20.3 at 22° from [110] and 21.4 at 18° from b, with a harmonic mean of 19.8.", "The remaining notes are on the crystal's structure and ground state.", "The crystal's relaxation moved far from the starting structure."]}, "run_times": {"this_property": ["r²SCAN single point with band energies, 10 runs (11 atoms, 224 k-points): from 20 s (bands at 181 k-points) to 46 s (bands at 1,289 k-points) on 16 vCPUs (AMD EPYC), summing to 5.7 min.", "BoltzTraP2, band interpolation and Boltzmann transport, 3 runs (11 atoms, 4 bands): from 4 s (181 irreducible k-points) to 10 s (1,442 irreducible k-points) on 4 vCPUs (AMD EPYC), summing to 19 s.", "BoltzTraP2, band interpolation and Boltzmann transport (11 atoms, 4 bands, 3,866 irreducible k-points): 29 s on 32 vCPUs (AMD EPYC).", "Together these used 1.8 vCPU-hours."]}}